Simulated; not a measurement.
{"reaction": "Ru(EtCp)2 + Si(NH2)4 → Ru(EtCp)(NH2) + Si(NH2)3(cyclo[C(CH2CH3)CHCHCHCH])", "site": "Si(NH2)4 stands for an amino group. The surface is silicon nitride.", "what": "Exchange. It breaks Ru–C and Si–N, and makes Ru–N and Si–C.", "abbreviations": {"EtCp": "ethylcyclopentadienyl, C7H9"}, "about": "In area-selective deposition, unwanted growth often starts at a few sites or flaws of the surface that should stay bare. This is one first reaction at such a site, of a precursor, a fragment of one, an inhibitor, a co-reactant or a by-product. The second reactant is a small molecule that stands for one site of a surface, and its other groups only cap the bonds that would go on into the solid. It's free in the gas, so it lacks the solid's stiffness, crowding and neighbouring sites, and a cap that bends round and binds can set a value or a trend. Each molecule is taken as a monomer, though some dimerise, as many of Al's do. The entropies and rates are those of two free molecules, so they don't give a chance of sticking to a surface. The reaction was listed by rule, so the same pair may react faster in another way, and its molecules may never have been made. A complex may be held by a cap, and needn't be the lowest. Formulas show which atoms were joined at the start, and no multiple bonds.", "method": {"program": "PySCF 2.15.1, in Gaussian basis sets with density fitting. Elements beyond Kr have scalar-relativistic core potentials, and lighter ones no relativity.", "search": "The learned potential OrbMol-v2 searched each molecule's shapes, conformers and spins. It sought the path from random guesses with the bonds half made, and by drawing the free molecules together, and followed each saddle down on both sides. Isomers of one complex are taken to interconvert freely.", "structures": "The lowest few forms of each molecule and the lowest path's saddles were relaxed in ωB97X-D3(BJ), in def2-TZVP with def2-SVP on C and H. So were that path's intermediates, and the reactants' complex and the deepest one where the potential binds them by over 34 kJ/mol, in one whole spin. That functional also gave the harmonic vibrations (by finite differences), the dipoles, the Mayer bond orders and the Hirshfeld charges, whose free atoms are spherical, spin-restricted Hartree–Fock ones.", "energies": "Single points on those structures in def2-TZVPD, with no counterpoise correction. ωB97M-V is the main method, and each molecule has the spin that is lowest in it. Open shells are unrestricted, and so is a singlet saddle, pair's complex or molecule with a partly filled d shell, where ωB97X-D3(BJ) finds that lower. Those states were tested for stability only in that functional, from which the others start. The d⁰ molecules of Cr, Ru and Os were tested too, unless a doubt says otherwise, but are taken as open shells only where all four functionals prefer that by 8 kJ/mol or more, since exact exchange favours it. Other singlet molecules are restricted and untested. r²SCAN has no exact exchange, and usually puts barriers too low. Spin–orbit coupling is left out, but for the levels of free O, OH and halogen atoms, which are from separate first-order PBE0 runs in our DFT code.", "thermal_terms": "Ideal gases at 1 bar, of rigid rotors with unscaled harmonic vibrations, each in one conformer. The entropy of modes under about 100 cm⁻¹ is damped by Grimme's formula. All the methods share these terms."}, "known_errors": ["Against measurements on small molecules, ωB97M-V missed three of our five marks. Its reaction enthalpies are off by 7 kJ/mol on average (8%) in 27 cases with no transition metal, which passed, and by 20 (24%) in 14 with one, which missed. Its 16 rates of abstraction are off threefold on average, which passed. Its 12 other rates are off twentyfold, and their changes between like cases by 106%, which missed. The worst are its only two of transition metals: Ti(NMe2)4 with NH3 is ten million times too slow, for no known reason, and Fe(CO)4 with H2, which changes spin, 20,000 times too fast. Its 20 activation energies are off by 7 kJ/mol (42%), which missed. In that order CCSD(T), which lacks that Ti case, is off by 6%, 16%, elevenfold, eightfold and 21%. Four more cases have no calculated rate. Nearly all the rates are of silanes and germanes, and none is of Mo, W, Ru, Rh or Ir, nor of an exchange between centres, a silylation, an addition to an oxo or a transfer of O.", "In 47 random cases with a rate, most of them small, a separate search from other random starts gave one over ten times higher in 1 (2%), by 300,000 times, and over ten times lower in 2.", "DFT refines only the potential's lowest saddle for a stage, unless that fails. ", "No site's model was checked against a measurement on a surface. So a small difference between two sites may be chance."], "molecules": {"Ru(EtCp)2": {"spin": "singlet", "reacting_bonds": ["Ru–C 2.16 Å, order 0.49; summed over that group's 5 donor atoms, 2.42"], "charges_e": ["Ru +0.30"], "dipole_D": 0.2, "symmetry_number": 2}, "Si(NH2)4": {"spin": "singlet", "reacting_bonds": ["Si–N 1.72 Å, order 1.18"], "charges_e": ["Si +0.46"], "dipole_D": 0.01, "symmetry_number": 4}, "Ru(EtCp)(NH2)": {"spin": "singlet", "reacting_bonds": ["Ru–N 1.91 Å, order 0.88"], "charges_e": ["Ru +0.33"], "dipole_D": 0.34, "symmetry_number": 1}, "Si(NH2)3(cyclo[C(CH2CH3)CHCHCHCH])": {"spin": "singlet", "reacting_bonds": ["Si–C 1.92 Å, order 0.85"], "charges_e": ["Si +0.45"], "dipole_D": 1.06, "symmetry_number": 1}}, "reaction_enthalpy_at_298_K_kJ_mol": {"ωB97M-V": 362.3, "PW6B95-D3(BJ)": 364.7, "PBE0-D3(BJ)": 355.4, "r²SCAN-D4": 348.6, "range": "16.1 kJ/mol, 5% of their mean size", "signs": "agree"}, "of_which_zero_point_kJ_mol": -8.9, "reaction_entropy_at_298_K_J_mol_K": 58.4, "ωB97M-V_reaction_free_energy_at_1_bar_kJ_mol": {"100 °C": 340.8, "200 °C": 335.3, "300 °C": 329.9, "400 °C": 324.5}, "paths": [{"whole_spin": "singlet", "tries": 124, "path": "The lowest found, which DFT didn't confirm whole, so it has no rate. A lower one may exist.", "stages": [{"imaginary_mode_cm-1": "156i", "enthalpy_over_the_free_reactants_at_298_K_kJ_mol": {"ωB97M-V": 201.8, "PW6B95-D3(BJ)": 199.2, "PBE0-D3(BJ)": 193.7, "r²SCAN-D4": 190.2, "range": "11.6 kJ/mol, 6% of their mean size", "signs": "agree"}, "of_which_zero_point_kJ_mol": 9.8, "entropy_at_298_K_J_mol_K": -207.1, "parting": ["Ru–C 2.29 Å, order 0.44; summed over that group's 5 donor atoms, 0.83", "Si–N 1.77 Å, order 0.98"], "forming": ["Ru–N 2.16 Å, order 0.45", "Si–C 2.34 Å, order 0.51"], "other_bonds_between_the_two": ["Ru–N 2.20 Å, order 0.42"], "charge_on_the_first_reactants_atoms_e": -0.03, "structure_Å": "Ru 0.00 0.00 0.00; C 1.82 3.51 -3.49; H 2.49 2.63 -3.45; H 1.13 3.36 -4.34; H 2.44 4.40 -3.69; C 1.03 3.66 -2.18; H 0.44 4.59 -2.24; H 1.73 3.81 -1.34; C 0.10 2.47 -1.90; C 0.71 1.13 -1.86; H 1.78 0.96 -1.76; C -0.18 0.21 -2.46; H 0.05 -0.82 -2.72; C -1.31 0.96 -2.97; H -2.18 0.52 -3.47; C -1.11 2.29 -2.68; H -1.80 3.10 -2.94; C 3.71 -0.35 0.68; H 4.63 0.02 1.17; H 3.99 -1.20 0.05; H 3.33 0.44 0.02; C 2.66 -0.75 1.72; H 2.46 0.09 2.40; H 3.06 -1.56 2.35; C 1.36 -1.21 1.13; C 1.15 -1.80 -0.15; H 1.92 -1.99 -0.90; C -0.25 -2.12 -0.29; H -0.72 -2.61 -1.14; C -0.90 -1.73 0.91; H -1.97 -1.81 1.12; C 0.07 -1.15 1.80; H -0.11 -0.77 2.80; N -1.75 1.27 -0.05; H -2.39 1.03 0.70; H -2.20 1.19 -0.96; Si -0.77 2.71 0.25; N 0.78 1.93 0.69; H 1.62 2.19 0.19; H 0.96 1.93 1.69; N -1.21 4.31 -0.21; H -1.13 4.69 -1.13; H -1.60 4.94 0.46; N -1.25 2.84 1.99; H -0.69 3.45 2.56; H -2.22 3.09 2.15"}, {"no_saddle_in_DFT": "The potential has one between an intermediate with both the old and the new bonds and the products' complex. Its run crashed, or ran out of time or memory."}], "lowest_complexes_found": [{"what": "an intermediate with both the old and the new bonds", "enthalpy_over_the_free_reactants_at_298_K_kJ_mol": {"ωB97M-V": 202.6, "PW6B95-D3(BJ)": 207.1, "PBE0-D3(BJ)": 191.9, "r²SCAN-D4": 187.7, "range": "19.4 kJ/mol, 10% of their mean size", "signs": "agree"}, "entropy_at_298_K_J_mol_K": -205.9, "parting": ["Ru–C 2.19 Å, order 0.60; summed over that group's 5 donor atoms, 1.19", "Si–N 1.94 Å, order 0.79"], "forming": ["Ru–N 2.09 Å, order 0.56", "Si–C 1.94 Å, order 0.84"], "other_bonds_between_the_two": ["Ru–N 2.11 Å, order 0.55"], "charge_on_the_first_reactants_atoms_e": 0.04}]}], "run_times": ["search over shapes, conformers and spins, with the learned potential OrbMol-v2, 2 runs (26 to 33 atoms): 158 to 310 s each on 16 vCPUs (AMD EPYC).", "ωB97X-D3(BJ) relaxations and vibrations, and single points in four functionals, in PySCF, 3 runs (20 to 33 atoms): 1,603 to 4,807 s each on 16 vCPUs (AMD EPYC).", "search over shapes, conformers and spins, with the learned potential OrbMol-v2, 2 runs (13 to 20 atoms): 44 to 117 s each on 4 vCPUs (AMD EPYC).", "ωB97X-D3(BJ) relaxations and vibrations, and single points in four functionals, in PySCF (13 atoms): 249 s on 8 vCPUs (AMD EPYC).", "search for a reaction's path, with the learned potential OrbMol-v2 (46 atoms): 4,479 s on 16 vCPUs (Intel Xeon).", "ωB97X-D3(BJ) saddle search and vibrations, and single points in four functionals, in PySCF (46 atoms): 20,062 s on 32 vCPUs (AMD EPYC).", "a saddle search in PySCF, with no result as it passed its time limit: 60,004 s on 32 vCPUs (Intel Xeon).", "a saddle search in PySCF, with no result as it passed its time limit: 60,004 s on 60 vCPUs (AMD EPYC).", "ωB97X-D3(BJ) relaxation of a complex, its vibrations, and single points in four functionals, in PySCF (46 atoms): 20,426 s on 32 vCPUs (AMD EPYC)."]}